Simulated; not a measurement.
{"material": "P6₃/mmc MoTe₂(0001) on Pm-3m SrZrO₃(100)", "family": "junctions of semiconductors and insulators", "design": {"substrate": "SrZrO3 Pm-3m", "film": "MoTe2", "fit": 1}, "method": "One abrupt interface between two stoichiometric slabs in vacuum, at 0 K, with the film strained to the substrate. Indices are on the axes of each space group's standard setting. Each crystal was relaxed beforehand in r²SCAN+rVV10 in VASP. The learned potential PET-MAD ranked its faces and endings, and with D3 chose the arrangement, and but for magnetic metals and some other magnets set the film's thinning and inner displacements and each slab's far face, which DFT holds as they are. r²SCAN+rVV10 in our DFT code (PAW, 480 eV, dipole correction) relaxed up to 6 Å on each side of the interface, and the same atoms of each slab alone, for up to three pairs of endings. The values are those of the pair with the highest work of separation less the cost of its two cuts, which is the potential's less what the bare slabs gain in DFT. Band edges are those of the unstrained bulk crystals in HSE06, plus any spin–orbit shift from r²SCAN in VASP, lined up by the atoms' potentials in each slab's middle, and followed to the interface along any field there.", "check_against_measurements": {"summary": "The valence offsets were compared with published measurements on 103 pairs, whatever face was measured, and the conduction offsets on 40, many of them derived from measured gaps. They were 0.91 and 0.93 eV off (root mean square). Half of the valence offsets were within 0.38 eV, but 19 missed by over 1 eV, and the worst by 3.9 eV. Sorted afterwards, those with a face that is said to be made neutral by a partly filled plane, or with a warning of a field, did no better than predicting no change, and those with a gap of over 6 eV were about 1.2 eV off. The work and the dipole are unchecked. About a fifth of the library was added after this comparison: most of its magnets, ordered alloys and semimetals, every crystal of over 24 atoms, and those with Pr, Nd or a noble gas.", "properties": {"valence offset": {"bar": "missed, with a mean error in a change of 0.92 eV, against a bar of 0.35 and 1.76 for predicting no change", "least_change_taken_as_resolved": "0.95 eV"}, "conduction offset": {"bar": "missed, with a mean error in a change of 0.70 eV, against a bar of 0.35 and 1.42 for predicting no change", "least_change_taken_as_resolved": "0.95 eV"}}}, "warnings": ["Nothing tests how far the two crystals would react in time, or whether this interface could be grown. Other faces, endings or oxygen contents can give very different values."], "substrate": {"formula": "SrZrO3", "space_group": "Pm-3m", "lattice_lengths_A": [4.14, 4.14, 4.14], "face": "(100)", "cells_in_the_ending": 1, "outer_planes_before_relaxing": "ZrO₂, SrO at 2.1 Å", "on_the_relaxed_bare_face": "each element's outermost atom lies at a depth of 0.0 Å for O, 0.3 Å for Zr and 2.2 Å for Sr", "hse06_gap_eV": 4.85, "r2scan_rvv10_gap_without_spin_orbit_coupling_eV": 3.9, "spin_orbit_coupling_included": true, "bare_ionisation_energy_eV": 6.07, "bare_electron_affinity_eV": 1.22}, "film": {"formula": "MoTe2", "space_group": "P6_3/mmc", "lattice_lengths_A": [3.546, 3.546, 14.239], "face": "(0001)", "cells_in_the_ending": 1, "outer_planes_before_relaxing": "Te, Mo at 1.8 Å", "on_the_relaxed_bare_face": "each element's outermost atom lies at a depth of 0.0 Å for Te and 1.8 Å for Mo", "note": "The lattice lengths are the unstrained crystal's, and the bare levels the strained film's.", "hse06_gap_eV": 1.21, "r2scan_rvv10_gap_without_spin_orbit_coupling_eV": 0.9, "spin_orbit_coupling_included": true, "bare_ionisation_energy_eV": 5.02, "bare_electron_affinity_eV": 3.81}, "fit": "5 cells of MoTe₂(0001) on 3 of SrZrO₃(100), with [1-100] along [011], in 51.4 Å² and 135 atoms; the film is strained by −0.9% and −4.7% in the plane and +2.4% along its normal", "values": {"valence_offset_eV": 1.14, "conduction_offset_eV": -2.5, "work_of_separation_J_per_m2": 0.49, "shortest_distance_across_A": 3.26, "interface_dipole_eV": 0.09, "alignment": "straddling (type I), with the lower conduction edge in MoTe₂ and the higher valence edge in MoTe₂"}, "standard_errors": {}, "definitions": {"valence_offset_eV": "The film's valence edge less the substrate's.", "conduction_offset_eV": "The film's conduction edge less the substrate's.", "work_of_separation_J_per_m2": "The energy to part the interface into two relaxed slabs, with the film still strained.", "shortest_distance_across_A": "The shortest distance between an atom of the substrate and one of the film.", "interface_dipole_eV": "How far joining raises the film's levels against the substrate's, from where a common vacuum level puts them."}, "search": ["the learned potential PET-MAD, with D3's dispersion, relaxed 32 placings of 2 pairs of endings, and has a work of separation of 0.61 J/m² for this one", "SrZrO₃ ends, before relaxing and in one cell of its face, in ZrO₂, SrO at 2.1 Å", "MoTe₂ ends, before relaxing and in one cell of its face, in Te, Mo at 1.8 Å"], "other_endings": ["in the same DFT with SrZrO₃ ending in SrO, ZrO₂ at 2.1 Å, which ranks 0.05 J/m² behind: valence offset +0.80 eV, conduction offset −2.84 eV, dipole +0.46 eV and work of separation 0.41 J/m², with a bare ionisation energy of 5.36 eV for SrZrO₃ and Te–O nearest across (its joined cell's furthest atom, of O, moved 0.55 Å)"], "bonding": "shortest distance across 3.26 Å (Te–Zr, the film's atom first); contacts within 1.17 times their covalent radii and 0.7 Å of both atoms' shortest: Te–Zr 5.8 per nm² at 3.26–3.42 Å", "structure": {"cell_A": [[4.14, 4.14, 0.0], [-8.28, 4.14, 0.0], [0.0, 0.0, 60.48]], "symbols": "Sr O Zr O O Sr O Zr O O Sr O Zr O O Sr O Zr O O Sr O Zr O O Sr O Zr O O Sr O Zr O O Sr O Zr O O Sr O Zr O O Sr O Zr O O Sr O Zr O O Sr O Zr O O Sr O Zr O O Sr O Zr O O Sr O Zr O O Te Mo Te Te Mo Te Te Mo Te Te Mo Te Te Mo Te Te Mo Te Te Mo Te Te Mo Te Te Mo Te Te Mo Te Te Mo Te Te Mo Te Te Mo Te Te Mo Te Te Mo Te Te Mo Te Te Mo Te Te Mo Te Te Mo Te Te Mo Te", "substrate_atoms": 75, "positions_from_the_learned_potential_A": [[-4.13, 4.15, 7.04], [-2.09, 6.19, 6.73], [-2.07, 6.21, 8.75], [-4.14, 6.2, 8.81], [-2.07, 4.14, 8.81], [-4.14, 4.14, 10.94], [-2.07, 6.21, 10.88], [-2.07, 6.21, 12.94], [-4.14, 6.21, 12.94], [-2.07, 4.14, 12.94], [-4.14, 4.14, 15.01], [-2.07, 6.21, 15.01], [-2.07, 6.21, 17.08], [-4.14, 6.21, 17.08], [-2.07, 4.14, 17.08], [-4.14, 4.14, 19.15], [-2.07, 6.21, 19.15], [-2.08, 6.22, 21.2], [-4.12, 6.62, 21.16], [-2.42, 4.13, 21.11], [-4.14, 4.15, 23.41], [-2.16, 6.19, 23.28], [-2.08, 6.21, 25.26], [-4.15, 6.27, 25.19], [-2.12, 4.14, 25.33], [-8.27, 4.15, 7.04], [2.05, 2.05, 6.73], [-6.21, 6.21, 8.75], [-0.0, 2.06, 8.81], [-6.21, 4.14, 8.81], [-4.14, 8.28, 10.94], [-6.21, 6.21, 10.88], [2.07, 2.07, 12.94], [0.0, 2.07, 12.94], [-6.21, 4.14, 12.94], [0.0, 0.0, 15.01], [2.07, 2.07, 15.01], [2.07, 2.07, 17.08], [0.0, 2.07, 17.08], [-6.21, 4.14, 17.08], [0.0, 0.0, 19.15], [2.07, 2.07, 19.15], [-6.18, 6.2, 21.21], [0.0, 1.94, 21.11], [-5.78, 4.14, 21.15], [4.12, 4.14, 23.37], [-6.24, 5.95, 23.27], [-6.22, 6.19, 25.23], [-0.0, 2.03, 25.22], [-6.14, 4.13, 25.34], [0.01, 4.15, 7.04], [-2.09, 2.05, 6.73], [-2.07, 2.07, 8.75], [-0.0, 6.2, 8.81], [2.07, 4.14, 8.81], [-0.0, 4.14, 10.94], [-2.07, 2.07, 10.88], [-2.07, 2.07, 12.94], [-4.14, 2.07, 12.94], [2.07, 4.14, 12.94], [0.0, 4.14, 15.01], [-2.07, 2.07, 15.01], [-2.07, 2.07, 17.08], [-4.14, 2.07, 17.08], [2.07, 4.14, 17.08], [0.0, 4.14, 19.15], [-2.07, 2.07, 19.15], [-2.11, 2.05, 21.21], [-0.03, 5.86, 21.22], [1.98, 4.12, 21.43], [0.0, 4.15, 23.37], [-1.94, 2.34, 23.25], [-2.07, 2.09, 25.21], [0.01, 6.18, 25.02], [2.06, 4.14, 24.94], [-3.0, 6.01, 53.75], [-1.08, 5.45, 51.93], [-3.0, 6.01, 50.09], [-1.09, 5.43, 46.56], [-3.01, 6.0, 44.73], [-1.09, 5.43, 42.9], [-3.0, 5.97, 39.28], [-1.08, 5.41, 37.45], [-3.0, 5.98, 35.62], [-1.1, 5.38, 32.06], [-3.04, 5.96, 30.25], [-1.13, 5.41, 28.43], [2.8, 4.35, 53.75], [-3.56, 7.93, 51.93], [2.8, 4.35, 50.09], [-3.58, 7.92, 46.56], [2.78, 4.34, 44.73], [-3.58, 7.92, 42.9], [2.8, 4.32, 39.28], [-3.56, 7.89, 37.45], [2.8, 4.32, 35.62], [-3.59, 7.87, 32.08], [2.78, 4.28, 30.23], [-3.58, 7.87, 28.41], [-6.31, 5.18, 53.75], [-4.39, 4.62, 51.93], [-6.31, 5.18, 50.09], [-4.4, 4.6, 46.56], [-6.33, 5.17, 44.73], [-4.41, 4.6, 42.9], [-6.31, 5.15, 39.28], [-4.39, 4.58, 37.45], [-6.31, 5.15, 35.62], [-4.42, 4.55, 32.08], [-6.33, 5.11, 30.25], [-4.41, 4.57, 28.4], [-3.82, 2.7, 53.75], [-1.9, 2.13, 51.93], [-3.82, 2.7, 50.09], [-1.92, 2.12, 46.56], [-3.84, 2.68, 44.73], [-1.92, 2.12, 42.9], [-3.83, 2.66, 39.28], [-1.91, 2.1, 37.45], [-3.83, 2.66, 35.62], [-1.93, 2.08, 32.05], [-3.87, 2.66, 30.24], [-1.95, 2.06, 28.43], [-0.51, 3.52, 53.75], [1.41, 2.96, 51.93], [-0.51, 3.53, 50.09], [1.39, 2.95, 46.56], [-0.53, 3.51, 44.73], [1.39, 2.95, 42.9], [-0.52, 3.49, 39.28], [1.41, 2.93, 37.45], [-0.52, 3.49, 35.62], [1.37, 2.9, 32.06], [-0.54, 3.47, 30.21], [1.4, 2.88, 28.42]], "relaxed_positions_A": [[-4.13, 4.15, 7.04], [-2.09, 6.19, 6.73], [-2.07, 6.21, 8.75], [-4.14, 6.2, 8.81], [-2.07, 4.14, 8.81], [-4.14, 4.14, 10.94], [-2.07, 6.21, 10.88], [-2.07, 6.21, 12.94], [-4.14, 6.21, 12.94], [-2.07, 4.14, 12.94], [-4.14, 4.14, 15.01], [-2.07, 6.21, 15.01], [-2.07, 6.21, 17.08], [-4.14, 6.21, 17.08], [-2.07, 4.14, 17.08], [-4.14, 4.14, 19.15], [-2.07, 6.21, 19.15], [-2.07, 6.21, 21.19], [-4.12, 6.59, 21.19], [-2.43, 4.14, 21.13], [-4.13, 4.15, 23.38], [-2.13, 6.22, 23.28], [-2.07, 6.21, 25.26], [-4.15, 6.26, 25.14], [-2.13, 4.15, 25.44], [-8.27, 4.15, 7.04], [2.05, 2.05, 6.73], [-6.21, 6.21, 8.75], [-0.0, 2.06, 8.81], [-6.21, 4.14, 8.81], [-4.14, 8.28, 10.94], [-6.21, 6.21, 10.88], [2.07, 2.07, 12.94], [0.0, 2.07, 12.94], [-6.21, 4.14, 12.94], [0.0, 0.0, 15.01], [2.07, 2.07, 15.01], [2.07, 2.07, 17.08], [0.0, 2.07, 17.08], [-6.21, 4.14, 17.08], [0.0, 0.0, 19.15], [2.07, 2.07, 19.15], [-6.18, 6.2, 21.2], [0.0, 2.02, 21.1], [-5.82, 4.14, 21.13], [4.11, 4.13, 23.35], [-6.28, 5.88, 23.27], [-6.22, 6.18, 25.22], [-0.0, 2.05, 25.27], [-6.14, 4.12, 25.49], [0.01, 4.15, 7.04], [-2.09, 2.05, 6.73], [-2.07, 2.07, 8.75], [-0.0, 6.2, 8.81], [2.07, 4.14, 8.81], [0.0, 4.14, 10.94], [-2.07, 2.07, 10.88], [-2.07, 2.07, 12.94], [-4.14, 2.07, 12.94], [2.07, 4.14, 12.94], [0.0, 4.14, 15.01], [-2.07, 2.07, 15.01], [-2.07, 2.07, 17.08], [-4.14, 2.07, 17.08], [2.07, 4.14, 17.08], [0.0, 4.14, 19.15], [-2.07, 2.07, 19.15], [-2.1, 2.06, 21.21], [-0.02, 5.86, 21.23], [2.04, 4.13, 21.5], [0.03, 4.15, 23.34], [-1.94, 2.39, 23.25], [-2.06, 2.1, 25.2], [0.01, 6.18, 25.03], [2.06, 4.14, 24.95], [-3.03, 5.98, 53.76], [-1.11, 5.42, 51.94], [-3.03, 5.98, 50.1], [-1.12, 5.4, 46.57], [-3.05, 5.97, 44.74], [-1.13, 5.4, 42.91], [-3.03, 5.95, 39.29], [-1.11, 5.38, 37.46], [-3.03, 5.95, 35.63], [-1.12, 5.37, 32.09], [-3.06, 5.94, 30.28], [-1.14, 5.4, 28.45], [2.77, 4.33, 53.76], [-3.59, 7.9, 51.94], [2.77, 4.33, 50.1], [-3.61, 7.89, 46.57], [2.75, 4.31, 44.74], [-3.61, 7.89, 42.91], [2.76, 4.29, 39.29], [-3.59, 7.87, 37.46], [2.76, 4.29, 35.63], [-3.61, 7.86, 32.11], [2.77, 4.27, 30.27], [-3.61, 7.85, 28.42], [-6.34, 5.15, 53.76], [-4.42, 4.59, 51.94], [-6.34, 5.16, 50.1], [-4.44, 4.58, 46.57], [-6.36, 5.14, 44.74], [-4.44, 4.58, 42.91], [-6.34, 5.12, 39.29], [-4.42, 4.56, 37.46], [-6.34, 5.12, 35.63], [-4.44, 4.54, 32.11], [-6.35, 5.09, 30.27], [-4.43, 4.55, 28.42], [-3.86, 2.67, 53.76], [-1.94, 2.11, 51.94], [-3.86, 2.67, 50.1], [-1.95, 2.09, 46.57], [-3.87, 2.66, 44.74], [-1.95, 2.09, 42.91], [-3.86, 2.64, 39.29], [-1.94, 2.07, 37.46], [-3.86, 2.64, 35.63], [-1.95, 2.06, 32.08], [-3.88, 2.64, 30.27], [-1.96, 2.05, 28.46], [-0.54, 3.5, 53.76], [1.38, 2.94, 51.94], [-0.54, 3.5, 50.1], [1.36, 2.92, 46.57], [-0.56, 3.49, 44.74], [1.36, 2.92, 42.91], [-0.55, 3.46, 39.29], [1.37, 2.9, 37.46], [-0.55, 3.46, 35.63], [1.36, 2.88, 32.08], [-0.56, 3.46, 30.24], [1.38, 2.87, 28.44]], "largest_force_eV_per_A": 0.063}, "run_times": ["structure search with the learned potential PET-MAD and D3 (135 atoms): 243 s on 16 vCPUs (AMD EPYC).", "r²SCAN+rVV10 potentials and edges of a bulk crystal in our DFT code, 2 runs (5 to 6 atoms): 4 s each on 16 vCPUs (AMD EPYC).", "HSE06 band edges of a bulk crystal in our DFT code, 2 runs (5 to 6 atoms): 7 to 31 s each on 16 vCPUs (AMD EPYC, Intel Xeon).", "r²SCAN+rVV10 relaxation of a slab in our DFT code, 5 runs (60 to 135 atoms): 42 to 1,042 s each on 16 vCPUs (AMD EPYC, Intel Xeon).", "r²SCAN+rVV10 single point of a slab in our DFT code, 5 runs (60 to 135 atoms): 38 to 712 s each on 16 vCPUs (AMD EPYC, Intel Xeon)."]}